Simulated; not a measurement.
{"title": "Diffusion of I through TiAl₃, as an interstitial", "series": ["I in intermetallic compounds, between the sites", "Light impurities in TiAl₃, between the sites"], "method": "Plane-wave PAW DFT in VASP 6.6.1, in a neutral periodic cell of the ideal crystal, of fixed size, with no spin–orbit coupling. The supercells have no spin, though PBEsol tested the guest's main structures for a moment. The learned potentials PET-MAD-S 1.6 and PET-OMat-S 1.0 proposed structures and shaped the optimiser's steps, and give none of the values. r²SCAN relaxed them with quicker settings: a coarse 2×2×2 k-mesh, a smearing of 0.2 eV, a cutoff of 400 eV, and softer PAW datasets, some with fewer semicore shells. Those also gave the guest's force constants, by central differences with the host held still. Its final energies are single points at 500 eV, with the recommended or harder datasets, on a 5×5×4 mesh in the coarse mesh's density (Harris's energy), extrapolated from a smearing of 0.1 eV to none. For those each structure was given any symmetry that it had within 0.1 Å, and stretched to those datasets' lattice, which was relaxed at 800 eV. r²SCAN+rVV10, PBEsol and RPBE gave single points at those structures on the coarse mesh, stretched to each one's own lattice (for r²SCAN+rVV10 only to first order, by the pressure), and take r²SCAN's correction for the mesh and its force constants. Each relaxed its own gases and elements.", "search": "Between them the potentials found 26 forms and tried 87 paths. r²SCAN's runs on those that could matter numbered 41 for single points, 4 for relaxations and 4 for searches for saddles. Each new saddle that converged was followed down to its ends. Twenty random cases were searched again, harder and from another seed but with the same potentials. They gave no path that was over 0.02 eV (1%) lower. The guest may push out a host atom that stays near, but the crystal has no other defect. In a real film, grain boundaries are often much faster than the lattice.", "definitions": "A migration barrier is the highest saddle of the lowest path found on which the guest can travel without end in those directions, over its lowest form. Directions are on the conventional cell's three axes. The diffusivity is a lone interstitial's, from harmonic transition-state theory for each hop found, summed over the crystal's network of them. It counts only the guest's own vibrations, and leaves out the host's, tunnelling, recrossing, expansion, melting and changes of phase. The theory fails where a barrier is under a few kT, and an error of 0.1 eV is 0.75 decades at 400 °C. The activation energy and D₀ are those of the tangent to ln D against 1/kT. The permeability is the interstitials' steady flux times a film's thickness, with 1 bar of each named gas on one side and no guest on the other. It assumes a dilute solution, surfaces in equilibrium with the gases, and that no compound of the guest forms, so under a reactive gas it's only a coefficient, to be scaled down to the guest's real activity. A relaxation volume is the defect's swelling of the crystal at a fixed shape: the rise in the cell's pressure times its volume, over the bulk modulus for an even scaling of the perfect crystal. A free crystal's can differ much where the crystal is anisotropic or its atoms shift under pressure, and a small one even in sign. The strain energy is roughly what the even swelling would release, and hasn't been taken off.", "known_errors": "We found no sound measurement for this sort of guest and host, so these values are unchecked. In tests, a still finer mesh moved barriers by up to 0.04 eV (3%) in eight cases, harder datasets at 600 eV by up to 0.01 eV (1%) in six, and a self-consistent density by as much in five. The fine mesh's own correction can be 0.2 eV (about 10%), so the path that the coarse one chose may not be quite the lowest. The cell's size wasn't tested. Relaxation volumes come from the coarse mesh, and were up to 12% off for five interstitials, and probably about 20% for copper's vacancy, though one doubtful test gave 50%. A hop that seemed to lie well under the highest had only one single point, which can miss its top.", "doubts": ["Some of these results are doubtful; see the notes after them."], "host": {"name": "TiAl₃", "structure": "TiAl₃ type", "space_group": "I4/mmm (139)", "r²SCAN lattice constants, Å": [3.824, 3.824, 8.559], "r²SCAN bulk modulus, under a uniform stretch with no relaxation, GPa": 115, "supercell": "108 sites, about 11 Å or more from their images", "formation energy, eV per atom": {"r²SCAN": -0.44, "r²SCAN+rVV10": -0.44, "PBEsol": -0.4, "RPBE": -0.39}, "r²SCAN mean Bader charges, e": {"Ti": 0.91, "Al": -0.31}}, "traps": "In r²SCAN, the Al vacancy binds this guest by 5.44 eV. In r²SCAN, the Ti vacancy binds this guest by 3.16 eV. That vacancy isn't a plain one: with the guest a host atom takes another element's site. With vacancies in equilibrium, r²SCAN has at most about 10^-21 of the guests as interstitials at 400 °C. So a measured diffusivity would be that much lower, unless the guest moves faster with vacancies, which wasn't calculated. Such traps lower the effective diffusivity, but not the steady permeation by interstitials.", "values": {"migration barrier within the (0 0 1) plane, eV": {"static": {"r²SCAN": 2.32, "r²SCAN+rVV10": 2.35, "PBEsol": 2.25, "RPBE": 2.11}, "with zero-point energies": {"r²SCAN": 2.32, "r²SCAN+rVV10": 2.34, "PBEsol": 2.24, "RPBE": 2.1}}, "migration barrier in all three dimensions, eV": {"static": {"r²SCAN": 2.39, "r²SCAN+rVV10": 2.41, "PBEsol": 2.25, "RPBE": 2.11}, "with zero-point energies": {"r²SCAN": 2.39, "r²SCAN+rVV10": 2.4, "PBEsol": 2.24, "RPBE": 2.1}}, "agreement": "r²SCAN, r²SCAN+rVV10, PBEsol and RPBE put the lowest static barrier from 2.11 to 2.35 eV, a spread of 10% of r²SCAN's value.", "diffusivity in the fastest direction": {"direction, in r²SCAN at 400 °C": "All lie within 0.2 decades.", "log₁₀ D, with D in m²/s": {"100 °C": {"r²SCAN": -38.3, "r²SCAN+rVV10": -38.7, "PBEsol": -36.9, "RPBE": -35.3}, "400 °C": {"r²SCAN": -24.3, "r²SCAN+rVV10": -24.5, "PBEsol": -23.5, "RPBE": -22.6}, "800 °C": {"r²SCAN": -17.8, "r²SCAN+rVV10": -18.0, "PBEsol": -17.2, "RPBE": -16.7}}, "activation energy at 400 °C, eV": {"r²SCAN": 2.32, "r²SCAN+rVV10": 2.35, "PBEsol": 2.23, "RPBE": 2.11}, "log₁₀ D₀ at 400 °C, with D₀ in m²/s": {"r²SCAN": -6.9, "r²SCAN+rVV10": -6.9, "PBEsol": -6.7, "RPBE": -6.8}}, "diffusivity in the slowest direction": {"direction, in r²SCAN at 400 °C": "All lie within 0.2 decades.", "log₁₀ D, with D in m²/s": {"100 °C": {"r²SCAN": -38.8, "r²SCAN+rVV10": -39.1, "PBEsol": -37.3, "RPBE": -35.4}, "400 °C": {"r²SCAN": -24.5, "r²SCAN+rVV10": -24.7, "PBEsol": -23.8, "RPBE": -22.7}, "800 °C": {"r²SCAN": -17.9, "r²SCAN+rVV10": -18.0, "PBEsol": -17.5, "RPBE": -16.8}}, "activation energy at 400 °C, eV": {"r²SCAN": 2.37, "r²SCAN+rVV10": 2.39, "PBEsol": 2.25, "RPBE": 2.11}, "log₁₀ D₀ at 400 °C, with D₀ in m²/s": {"r²SCAN": -6.7, "r²SCAN+rVV10": -6.7, "PBEsol": -6.9, "RPBE": -6.9}}, "log₁₀ of the permeability in the fastest direction, in atoms m⁻¹ s⁻¹": {"under I₂": {"100 °C": {"r²SCAN": -84.2, "r²SCAN+rVV10": -81.5, "PBEsol": -74.6, "RPBE": -81.6}, "400 °C": {"r²SCAN": -39.0, "r²SCAN+rVV10": -37.6, "PBEsol": -33.7, "RPBE": -37.6}, "800 °C": {"r²SCAN": -18.1, "r²SCAN+rVV10": -17.1, "PBEsol": -14.6, "RPBE": -17.1}}, "under HI and H₂": {"100 °C": {"r²SCAN": -85.8, "r²SCAN+rVV10": -83.0, "PBEsol": -76.4, "RPBE": -82.8}, "400 °C": {"r²SCAN": -40.2, "r²SCAN+rVV10": -38.6, "PBEsol": -34.9, "RPBE": -38.5}, "800 °C": {"r²SCAN": -18.9, "r²SCAN+rVV10": -18.0, "PBEsol": -15.5, "RPBE": -17.8}}}}, "the lowest form, in r²SCAN": {"form": "The guest is on a site of Al, 0.02 Å from its centre. Site with no atom of its own within 0.7 Å: Al (3.8 Å from the guest). An atom of Al (4.0 Å from the guest) lies off the sites, or shares one. An atom of Al (4.0 Å from the guest) lies off the sites, or shares one.", "guest's nearest atoms' distances, Å": {"Ti": [2.69, 2.69, 2.7, 2.7], "Al": [2.98, 2.98, 3.02, 3.02, 3.02, 3.02, 3.02, 3.02]}, "guest's Bader charge, e": -1.17, "guest's Bader volume, Å³": 25.8, "quanta of the guest's vibrations, meV": [16, 19, 19], "relaxation volume, Å³": 31.1, "strain energy of the fixed cell, eV": 0.21, "atoms around the guest (x y z from it, Å)": "Ti -1.91 -1.90 0.00; Ti -1.91 1.90 0.00; Ti 1.97 -1.84 0.00; Ti 1.97 1.84 0.00; Al 1.73 0.00 2.43; Al 1.73 0.00 -2.43; Al -1.98 0.00 2.27; Al -1.98 0.00 -2.27; Al -0.05 1.98 2.28; Al -0.05 -1.98 2.28; Al -0.05 -1.98 -2.28; Al -0.05 1.98 -2.28"}, "the highest saddle for travel within the (0 0 1) plane, in r²SCAN": {"on a hop in which": "an atom of Al moves 2.0 Å, the guest moves 1.91 Å, an atom of Al moves 1.14 Å and an atom of Al moves 1.09 Å", "form": "The guest lies 1.56 Å from the nearest site, which is one of Al. Sites with no atom of their own within 0.7 Å: Al (1.6 Å from the guest), Al (1.6 Å from the guest). An atom of Al (2.5 Å from the guest) lies off the sites, or shares one. An atom of Al (2.6 Å from the guest) lies off the sites, or shares one.", "guest's nearest atoms' distances, Å": {"Al": [2.51, 2.57, 2.57, 2.6, 2.74], "Ti": [2.73, 2.82, 2.82]}, "guest's Bader charge, e": -1.82, "guest's Bader volume, Å³": 28.5, "quanta of the guest's vibrations across the path, meV": [20, 20], "relaxation volume, Å³": 36.7, "strain energy of the fixed cell, eV": 0.29, "atoms around the guest (x y z from it, Å)": "Al -2.47 0.00 0.43; Al 0.60 2.41 0.65; Al 0.60 -2.41 0.65; Al 0.52 0.00 -2.55; Ti 0.48 0.00 2.69; Al 2.67 0.00 0.64; Ti -1.45 -1.86 -1.55; Ti -1.45 1.86 -1.55; Ti 2.36 -1.90 -1.58; Ti 2.36 1.90 -1.58"}, "the highest saddle for travel in all three dimensions, in r²SCAN": {"on a hop in which": "an atom of Al moves 2.08 Å, an atom of Al moves 1.99 Å, the guest moves 1.22 Å and an atom of Al moves 1.19 Å", "form": "The guest is on a site of Al, 0.57 Å from its centre. Site with no atom of its own within 0.7 Å: Al (3.4 Å from the guest). An atom of Al (2.5 Å from the guest) lies off the sites, or shares one. An atom of Al (3.8 Å from the guest) lies off the sites, or shares one.", "guest's nearest atoms' distances, Å": {"Al": [2.47, 2.71, 2.73, 2.73, 2.75], "Ti": [2.72, 2.72, 2.77, 2.77]}, "guest's Bader charge, e": -1.7, "guest's Bader volume, Å³": 27.0, "quanta of the guest's vibrations, meV": [18, 18, 23], "relaxation volume, Å³": 35.9, "strain energy of the fixed cell, eV": 0.27, "atoms around the guest (x y z from it, Å)": "Al 0.00 0.42 -2.44; Al 0.00 -2.02 1.80; Ti 1.91 -1.84 -0.61; Ti -1.91 -1.84 -0.61; Al -2.06 0.06 1.78; Al 2.06 0.06 1.78; Al 0.00 2.10 1.78; Ti 1.86 1.95 -0.65; Ti -1.86 1.95 -0.65; Al 0.00 -2.05 -2.83"}, "path": {"about": "These hops can be repeated without end, with any steps between forms that differ by under 0.35 Å, which are taken to have no barrier and aren't listed. Energies here are r²SCAN's with the quicker settings, which can be 0.1 eV or more off, over form A, which is the lowest. A form with no energy wasn't fully relaxed in DFT, and its shape may be a learned potential's. A is in none of these hops, so the barrier includes their forms' height over it, and reaching them from A may cost more.", "forms": {"A": {"energy, eV": 0.0, "form": "The guest is on a site of Al, 0.02 Å from its centre. Site with no atom of its own within 0.7 Å: Al (3.8 Å from the guest). An atom of Al (4.0 Å from the guest) lies off the sites, or shares one. An atom of Al (4.0 Å from the guest) lies off the sites, or shares one.", "guest's nearest atoms' distances, Å": {"Ti": [2.69, 2.69, 2.7, 2.7], "Al": [2.98, 2.98, 3.02, 3.02, 3.02, 3.02, 3.02, 3.02]}}, "B": {"energy, eV": null, "form": "The guest is on a site of Al, 0.28 Å from its centre. Site with no atom of its own within 0.7 Å: Al (3.1 Å from the guest). An atom of Al (2.6 Å from the guest) lies off the sites, or shares one. An atom of Al (4.0 Å from the guest) lies off the sites, or shares one.", "guest's nearest atoms' distances, Å": {"Al": [2.59, 2.75, 2.75, 2.98, 3.03, 3.03, 3.16, 3.17], "Ti": [2.69, 2.88, 2.88, 2.94]}}, "C": {"energy, eV": 2.1, "form": "The guest lies 1.22 Å from the nearest site, which is one of Al. Site with no atom of its own within 0.7 Å: Al (1.2 Å from the guest). An atom of Al (2.5 Å from the guest) lies off the sites, or shares one.", "guest's nearest atoms' distances, Å": {"Al": [2.52, 2.59, 2.59, 2.59, 2.59], "Ti": [2.89, 2.89, 2.89, 2.89, 2.97]}}}, "hops": [{"from": "B", "to": "C", "in which": "an atom of Al moves 2.0 Å, the guest moves 1.91 Å, an atom of Al moves 1.14 Å and an atom of Al moves 1.09 Å", "top, eV": 2.34}, {"from": "C", "to": "B", "in which": "an atom of Al moves 2.0 Å, the guest moves 1.91 Å, an atom of Al moves 1.14 Å and an atom of Al moves 1.09 Å", "top, eV": 2.34}, {"from": "B", "to": "B", "top, eV": null, "note": "No saddle was shown to join these forms. The path is a learned potential's or a straight one, which DFT checked only by single points."}]}, "notes_on_the_results": {"doubts": ["In the lowest interstitial at least one of the host's atoms has left its own site, which may take a high barrier. The values assume that such an atom stays near, though it may go off altogether and leave the guest with a vacancy.", "With the quicker settings r²SCAN also met a structure 0.35 eV under the lowest interstitial, in which the defect has come apart or disordered the host. It isn't counted.", "The fixed cell holds 0.29 eV of strain with the highest saddle, and in a larger one its energy would probably be lower by half of that or more.", "The fixed cell holds 0.27 eV of strain with the highest saddle of a further direction, and in a larger one its energy would probably be lower by half of that or more.", "At a limiting saddle it's mostly the host's atoms that move, so its prefactor assumes a quantum of 20 meV for them."]}, "run_times": ["a perfect crystal, relaxed in r²SCAN in VASP, 4 runs (1 to 4 atoms): 50 to 917 s each on 32 vCPUs (AMD EPYC, Intel Xeon).", "a perfect crystal, relaxed in PBEsol in VASP, 3 runs (1 to 4 atoms): 27 to 326 s each on 32 vCPUs (AMD EPYC).", "a perfect crystal, relaxed in RPBE in VASP, 3 runs (1 to 4 atoms): 27 to 406 s each on 32 vCPUs (AMD EPYC).", "a perfect crystal, relaxed in r²SCAN+rVV10 in VASP, 3 runs (1 to 4 atoms): 52 to 873 s each on 32 vCPUs (AMD EPYC).", "a reference gas, relaxed in r²SCAN in VASP, with its vibrations, 3 runs (2 atoms): 191 to 381 s each on 16 vCPUs (AMD EPYC, Intel Xeon).", "a reference gas, relaxed in PBEsol in VASP, with its vibrations, 3 runs (2 atoms): 65 to 195 s each on 16 vCPUs (AMD EPYC).", "a reference gas, relaxed in RPBE in VASP, with its vibrations, 3 runs (2 atoms): 65 to 102 s each on 16 vCPUs (AMD EPYC).", "a reference gas, relaxed in r²SCAN+rVV10 in VASP, with its vibrations, 3 runs (2 atoms): 435 to 550 s each on 16 vCPUs (AMD EPYC, Intel Xeon).", "single points in r²SCAN and r²SCAN+rVV10 in VASP, with Bader charges by critic2, and r²SCAN's levels on the fine mesh, 4 runs (108 to 109 atoms): 2,995 to 7,641 s each on 32 vCPUs (AMD EPYC).", "a PBEsol single point in VASP, on the coarse mesh, 4 runs (108 to 109 atoms): 445 to 579 s each on 16 vCPUs (AMD EPYC, Intel Xeon).", "a RPBE single point in VASP, on the coarse mesh, 4 runs (108 to 109 atoms): 733 to 962 s each on 16 vCPUs (AMD EPYC, Intel Xeon).", "a search for forms and paths with the learned potential PET-MAD-S 1.6, which only proposes structures (109 atoms): 649 s on 8 vCPUs (Intel Xeon).", "a search for forms and paths with the learned potential PET-OMat-S 1.0, which only proposes structures (109 atoms): 606 s on 8 vCPUs (Intel Xeon).", "the choice of the next runs, with any further paths from the learned potential PET-MAD-S 1.6, 17 runs: 2 to 1,303 s each on 4 vCPUs (AMD EPYC).", "a r²SCAN single point in VASP, to screen a proposed structure, 41 runs (109 atoms): 401 to 1,518 s each on 16 vCPUs (AMD EPYC, Intel Xeon).", "a r²SCAN relaxation in VASP, with the guest's force constants, 4 runs (109 atoms): 1,508 to 2,673 s each on 32 vCPUs (AMD EPYC).", "a r²SCAN search for a saddle in VASP, with the guest's force constants and a descent to its ends, 4 runs (109 atoms): 786 to 8,351 s each on 32 vCPUs (AMD EPYC, Intel Xeon).", "PBEsol single points in VASP, with and without spin, 2 runs (109 atoms): 1,399 to 1,809 s each on 16 vCPUs (AMD EPYC)."]}